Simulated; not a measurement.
{"formula": "Nb2S9", "space_group": "P-1", "property": "infrared spectrum", "method": {"name": "r²SCAN+rVV10, from the harmonic vibrations at Γ and the Born charges, with the response to a field in r²SCAN", "program": "dft", "known_error": "In our tests of r²SCAN on 200 measured infrared and Raman lines of 41 crystals, half of the frequencies were within 1.6% and nine in ten within 7%, soft ones worst, but no intensity was compared with a measurement."}, "notes": ["By symmetry, the optical modes are 33Ag, seen in Raman spectra alone; and 30Au, seen in infrared spectra alone.", "Only a few kinds of bond are examined in naming a mode's motion, so it may also stretch others.", "The lines are at their harmonic, transverse frequencies. Stability away from Γ wasn't calculated. Intensities are areas, averaged over directions and for a mole of the formula as it's written. A relative one has the largest as 100, and is null where symmetry forbids the line. Only the main shares of the kinetic energy are given.", "The remaining notes are on the crystal's structure and ground state.", "The gap in r²SCAN+rVV10 is typically 20 to 30% too narrow, by our tests."], "structure": {"cell": {"a": 7.793, "b": 8.143, "c": 7.886, "alpha": 98.66, "beta": 91.12, "gamma": 94.31}, "sites": [["Nb", "2i", 0.0921, 0.1371, 0.1006], ["Nb", "2i", 0.4133, 0.3958, 0.3591], ["S", "2i", 0.0087, 0.5847, 0.7934], ["S", "2i", 0.0323, 0.8592, 0.1928], ["S", "2i", 0.0916, 0.3104, 0.4102], ["S", "2i", 0.1781, 0.0031, 0.8114], ["S", "2i", 0.2301, 0.4304, 0.084], ["S", "2i", 0.3503, 0.6933, 0.4632], ["S", "2i", 0.3978, 0.0927, 0.2061], ["S", "2i", 0.4258, 0.3343, 0.6635], ["S", "2i", 0.4398, 0.7371, 0.8947]], "relaxed_in": "r²SCAN+rVV10", "starting_structure": "a guess, made by putting other elements into another crystal's structure, and relaxing or resizing it with learned potentials"}, "values": {"infrared_active_lines": 30, "strongest_line_cm-1": 305, "its_intensity_km_per_mol": 116, "total_intensity_km_per_mol": 655, "highest_polar_longitudinal_frequency_cm-1": 556, "lines": [{"frequency_cm-1": 47, "symmetry": "Ag", "relative_intensity": null, "raman_active": true, "kinetic_energy": "S 97%", "motion": "shifts S₂ groups"}, {"frequency_cm-1": 49, "symmetry": "Au", "relative_intensity": 0, "raman_active": false, "kinetic_energy": "S 73%, Nb 27%", "motion": "shifts S₂ groups"}, {"frequency_cm-1": 65, "symmetry": "Ag", "relative_intensity": null, "raman_active": true, "kinetic_energy": "S 77%, Nb 23%"}, {"frequency_cm-1": 71, "symmetry": "Au", "relative_intensity": 7, "raman_active": false, "kinetic_energy": "S 61%, Nb 39%"}, {"frequency_cm-1": 78, "symmetry": "Ag", "relative_intensity": null, "raman_active": true, "kinetic_energy": "S 74%, Nb 26%"}, {"frequency_cm-1": 92, "symmetry": "Ag", "relative_intensity": null, "raman_active": true, "kinetic_energy": "S 99%", "motion": "shifts S₂ groups"}, {"frequency_cm-1": 100, "symmetry": "Au", "relative_intensity": 1, "raman_active": false, "kinetic_energy": "S 96%"}, {"frequency_cm-1": 119, "symmetry": "Au", "relative_intensity": 3, "raman_active": false, "kinetic_energy": "S 61%, Nb 39%"}, {"frequency_cm-1": 123, "symmetry": "Ag", "relative_intensity": null, "raman_active": true, "kinetic_energy": "S 89%"}, {"frequency_cm-1": 129, "symmetry": "Au", "relative_intensity": 14, "raman_active": false, "kinetic_energy": "S 94%", "motion": "shifts S₂ groups"}, {"frequency_cm-1": 131, "symmetry": "Ag", "relative_intensity": null, "raman_active": true, "kinetic_energy": "S 72%, Nb 28%"}, {"frequency_cm-1": 133, "symmetry": "Au", "relative_intensity": 17, "raman_active": false, "kinetic_energy": "S 89%"}, {"frequency_cm-1": 138, "symmetry": "Ag", "relative_intensity": null, "raman_active": true, "kinetic_energy": "S 63%, Nb 37%"}, {"frequency_cm-1": 146, "symmetry": "Au", "relative_intensity": 0, "raman_active": false, "kinetic_energy": "S 70%, Nb 30%"}, {"frequency_cm-1": 148, "symmetry": "Ag", "relative_intensity": null, "raman_active": true, "kinetic_energy": "S 83%, Nb 17%"}, {"frequency_cm-1": 159, "symmetry": "Ag", "relative_intensity": null, "raman_active": true, "kinetic_energy": "S 81%, Nb 19%"}, {"frequency_cm-1": 173, "symmetry": "Au", "relative_intensity": 1, "raman_active": false, "kinetic_energy": "S 86%"}, {"frequency_cm-1": 179, "symmetry": "Au", "relative_intensity": 18, "raman_active": false, "kinetic_energy": "S 90%"}, {"frequency_cm-1": 183, "symmetry": "Ag", "relative_intensity": null, "raman_active": true, "kinetic_energy": "S 91%"}, {"frequency_cm-1": 191, "symmetry": "Ag", "relative_intensity": null, "raman_active": true, "kinetic_energy": "S 83%, Nb 17%"}, {"frequency_cm-1": 204, "symmetry": "Ag", "relative_intensity": null, "raman_active": true, "kinetic_energy": "S 81%, Nb 19%"}, {"frequency_cm-1": 209, "symmetry": "Au", "relative_intensity": 1, "raman_active": false, "kinetic_energy": "S 95%", "motion": "stretches Nb–S"}, {"frequency_cm-1": 218, "symmetry": "Ag", "relative_intensity": null, "raman_active": true, "kinetic_energy": "S 96%", "motion": "turns S₃ groups"}, {"frequency_cm-1": 225, "symmetry": "Au", "relative_intensity": 23, "raman_active": false, "kinetic_energy": "S 98%", "motion": "turns S₂ groups"}, {"frequency_cm-1": 233, "symmetry": "Ag", "relative_intensity": null, "raman_active": true, "kinetic_energy": "S 99%"}, {"frequency_cm-1": 242, "symmetry": "Au", "relative_intensity": 5, "raman_active": false, "kinetic_energy": "S 98%"}, {"frequency_cm-1": 245, "symmetry": "Au", "relative_intensity": 4, "raman_active": false, "kinetic_energy": "S 93%"}, {"frequency_cm-1": 246, "symmetry": "Ag", "relative_intensity": null, "raman_active": true, "kinetic_energy": "S 89%"}, {"frequency_cm-1": 255, "symmetry": "Au", "relative_intensity": 8, "raman_active": false, "kinetic_energy": "S 98%"}, {"frequency_cm-1": 256, "symmetry": "Ag", "relative_intensity": null, "raman_active": true, "kinetic_energy": "S 98%", "motion": "stretches Nb–S"}, {"frequency_cm-1": 264, "symmetry": "Au", "relative_intensity": 0, "raman_active": false, "kinetic_energy": "S 98%"}, {"frequency_cm-1": 269, "symmetry": "Ag", "relative_intensity": null, "raman_active": true, "kinetic_energy": "S 97%", "motion": "turns S₂ groups"}, {"frequency_cm-1": 272, "symmetry": "Au", "relative_intensity": 24, "raman_active": false, "kinetic_energy": "S 97%", "motion": "stretches Nb–S"}, {"frequency_cm-1": 280, "symmetry": "Ag", "relative_intensity": null, "raman_active": true, "kinetic_energy": "S 93%"}, {"frequency_cm-1": 281, "symmetry": "Au", "relative_intensity": 22, "raman_active": false, "kinetic_energy": "S 93%", "motion": "stretches Nb–S"}, {"frequency_cm-1": 286, "symmetry": "Ag", "relative_intensity": null, "raman_active": true, "kinetic_energy": "S 94%", "motion": "turns S₂ groups"}, {"frequency_cm-1": 286, "symmetry": "Au", "relative_intensity": 9, "raman_active": false, "kinetic_energy": "S 97%", "motion": "stretches Nb–S"}, {"frequency_cm-1": 287, "symmetry": "Ag", "relative_intensity": null, "raman_active": true, "kinetic_energy": "S 96%", "motion": "stretches Nb–S"}, {"frequency_cm-1": 301, "symmetry": "Ag", "relative_intensity": null, "raman_active": true, "kinetic_energy": "S 92%", "motion": "stretches Nb–S"}, {"frequency_cm-1": 305, "symmetry": "Au", "relative_intensity": 100, "raman_active": false, "kinetic_energy": "S 65%, Nb 35%", "motion": "stretches Nb–S"}, {"frequency_cm-1": 317, "symmetry": "Ag", "relative_intensity": null, "raman_active": true, "kinetic_energy": "S 83%, Nb 17%", "motion": "stretches Nb–S"}, {"frequency_cm-1": 319, "symmetry": "Au", "relative_intensity": 68, "raman_active": false, "kinetic_energy": "S 54%, Nb 46%", "motion": "stretches Nb–S"}, {"frequency_cm-1": 320, "symmetry": "Ag", "relative_intensity": null, "raman_active": true, "kinetic_energy": "S 51%, Nb 49%", "motion": "stretches Nb–S"}, {"frequency_cm-1": 321, "symmetry": "Au", "relative_intensity": 26, "raman_active": false, "kinetic_energy": "S 83%, Nb 17%", "motion": "stretches Nb–S"}, {"frequency_cm-1": 333, "symmetry": "Ag", "relative_intensity": null, "raman_active": true, "kinetic_energy": "Nb 57%, S 43%", "motion": "stretches Nb–S"}, {"frequency_cm-1": 339, "symmetry": "Ag", "relative_intensity": null, "raman_active": true, "kinetic_energy": "Nb 61%, S 39%", "motion": "stretches Nb–S"}, {"frequency_cm-1": 340, "symmetry": "Ag", "relative_intensity": null, "raman_active": true, "kinetic_energy": "Nb 55%, S 45%", "motion": "stretches Nb–S"}, {"frequency_cm-1": 347, "symmetry": "Au", "relative_intensity": 48, "raman_active": false, "kinetic_energy": "S 58%, Nb 42%", "motion": "stretches Nb–S"}, {"frequency_cm-1": 347, "symmetry": "Ag", "relative_intensity": null, "raman_active": true, "kinetic_energy": "S 50%, Nb 50%", "motion": "stretches Nb–S"}, {"frequency_cm-1": 356, "symmetry": "Au", "relative_intensity": 8, "raman_active": false, "kinetic_energy": "S 58%, Nb 42%", "motion": "stretches Nb–S"}, {"frequency_cm-1": 358, "symmetry": "Ag", "relative_intensity": null, "raman_active": true, "kinetic_energy": "S 57%, Nb 43%", "motion": "stretches Nb–S"}, {"frequency_cm-1": 366, "symmetry": "Au", "relative_intensity": 8, "raman_active": false, "kinetic_energy": "S 59%, Nb 41%", "motion": "stretches Nb–S"}, {"frequency_cm-1": 377, "symmetry": "Au", "relative_intensity": 2, "raman_active": false, "kinetic_energy": "S 69%, Nb 31%", "motion": "stretches Nb–S"}, {"frequency_cm-1": 414, "symmetry": "Au", "relative_intensity": 35, "raman_active": false, "kinetic_energy": "S 93%", "motion": "stretches S–S antisymmetrically"}, {"frequency_cm-1": 415, "symmetry": "Ag", "relative_intensity": null, "raman_active": true, "kinetic_energy": "S 93%", "motion": "stretches S–S antisymmetrically"}, {"frequency_cm-1": 463, "symmetry": "Au", "relative_intensity": 23, "raman_active": false, "kinetic_energy": "S 97%", "motion": "stretches S–S symmetrically"}, {"frequency_cm-1": 466, "symmetry": "Ag", "relative_intensity": null, "raman_active": true, "kinetic_energy": "S 96%", "motion": "stretches S–S symmetrically"}, {"frequency_cm-1": 507, "symmetry": "Au", "relative_intensity": 38, "raman_active": false, "kinetic_energy": "S 99%", "motion": "stretches S–S"}, {"frequency_cm-1": 510, "symmetry": "Ag", "relative_intensity": null, "raman_active": true, "kinetic_energy": "S 99%", "motion": "stretches S–S"}, {"frequency_cm-1": 528, "symmetry": "Au", "relative_intensity": 36, "raman_active": false, "kinetic_energy": "S 97%", "motion": "stretches S–S"}, {"frequency_cm-1": 532, "symmetry": "Ag", "relative_intensity": null, "raman_active": true, "kinetic_energy": "S 98%", "motion": "stretches S–S"}, {"frequency_cm-1": 555, "symmetry": "Au", "relative_intensity": 17, "raman_active": false, "kinetic_energy": "S 99%", "motion": "stretches S–S"}, {"frequency_cm-1": 561, "symmetry": "Ag", "relative_intensity": null, "raman_active": true, "kinetic_energy": "S 99%", "motion": "stretches S–S"}]}, "ground_state": {"method": "r²SCAN+rVV10", "program": "dft", "energy_above_hull_meV_per_atom": 26, "magnetic_order": "none"}, "notes_on_the_results": {"notes": ["The Born charges, as means over directions and each element's atoms, are 1.45 for Nb and −0.32 for S. A line's dipole needn't follow from the mean Born charges, since their principal values run from 0.43 to 3.01 for Nb and from −1.91 to 1.30 for S."]}, "run_times": {"this_property": ["r²SCAN+rVV10 finite-difference Γ-point phonons with their ground state (22 atoms, 48 k-points): 10 min on 16 vCPUs (AMD EPYC).", "r²SCAN DFPT permittivity and Born charges with their ground state (22 atoms, 48 k-points, further k-points of its own for the field's response): 69 s on 16 vCPUs (AMD EPYC).", "Together these used 3.0 vCPU-hours."]}}